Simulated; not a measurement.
{"formula": "HfVSe4", "space_group": "C2/m", "property": "orbital make-up of the electronic states", "method": {"name": "r²SCAN+rVV10, with Löwdin's projections of the states", "program": "our DFT code", "known_error": "In our tests on 61 crystals, our DFT code and VASP agreed within 0.05 eV on a centre and 1 point on a share nine times in ten, but another choice of orbitals often changes a share by 10 to 60% of itself, and typically moves a centre by 0.1 eV, or by 0.3 for an early metal's d and 0.7 for a metal's p."}, "notes": ["Our DFT code projects the states on free atoms' orbitals, made orthogonal by Löwdin's method, and our own script averages over energy, so counts and shares are approximate.", "A shell's centre is the mean energy of the middle 80% of its filled states, over all its element's atoms, and its marks are the means around their 10% and 90% points. Its count includes its share of the bonds, so a formally empty shell has one too.", "Energies are from the Fermi level, and states are counted down to −17 eV. A shell may have gaps between its marks, so its centre is a mean and needn't be a level. Weight in a distant band can pull a mark far out, and the centre too.", "Densities of states are of both spins, and are converged to about 5%, except beside narrow peaks and in dips. Those at the Fermi level are averaged over about 0.1 eV, so beside a steep edge they take in its tail.", "The rest of the states lies in shells that aren't named, such as most elements' outer s, or in no orbital, as between the atoms. Most metals' empty p shells aren't projected on, so their neighbours' counts and shares take in part of that weight.", "These states are calculated without spin–orbit coupling, which would split Hf 5d and Se 4p.", "The remaining notes are on the crystal's structure and ground state.", "Without a U, r²SCAN+rVV10 can turn an insulating sulfide or selenide with moments into a metal, as r²SCAN did GaV₄S₈ in our tests, though most such metals had no gap in HSE06 either.", "r²SCAN+rVV10 can give a metal moments that are too large, or that the real one lacks, and can choose the wrong order."], "caution": "The crystal's structure or ground state is in some doubt; see the notes after the results.", "values": {"filled_shells": {"Hf 5d": {"electrons_per_atom": 2.8, "centre_eV": null, "lower_mark_eV": null, "upper_mark_eV": -1.4}, "V 3d": {"electrons_per_atom": 3.7, "centre_eV": -2.06, "lower_mark_eV": -4.8, "upper_mark_eV": -0.3}, "Se 4p": {"electrons_per_atom": 4.4, "centre_eV": -2.72, "lower_mark_eV": -4.5, "upper_mark_eV": -1.0}}, "states_at_the_fermi_level_per_eV_per_atom": 0.25, "mean_states_per_eV_per_atom_in_ranges_from_the_fermi_level": {"−1.5 to 0 eV": 0.6, "−0.3 to 0 eV": 0.42, "0 to 0.3 eV": 0.31, "0 to 1.5 eV": 0.33}, "shares_at_the_fermi_level_percent": {"Se 4p": 57, "V 3d": 36, "Hf 5d": 4, "the rest": 3}, "states_at_the_fermi_level_per_eV_per_atom_of_its_element": {"Hf 5d": 0.064, "V 3d": 0.54, "Se 4p": 0.22}}, "structure": {"cell": {"a": 13.758, "b": 3.594, "c": 6.228, "beta": 116.77}, "sites": [["Hf", "2a", 0, 0, 0], ["V", "2d", 0, 0.5, 0.5], ["Se", "4i", 0.1237, 0, 0.7759], ["Se", "4i", 0.3713, 0, 0.6963]], "relaxed_in": "r²SCAN+rVV10", "starting_structure": "a guess, made by putting other elements into a structure that a learned potential had relaxed, and scaling its cell"}, "ground_state": {"method": "r²SCAN+rVV10", "program": "our DFT code", "energy_above_hull_meV_per_atom": 54, "magnetic_order": "ferromagnetic", "kind_of_order_is_decided_in_this_method": false}, "notes_on_the_results": {"notes": ["Part of Hf 5d lies far down, among the s bands, which pull its lower mark down to −11.1 eV, and can pull its centre too, which comes out at −3.62 eV, so neither is given as a value.", "Within 1.5 eV of the Fermi level the density of states, per eV and atom and averaged over about 0.1 eV, is highest (0.91) at −1.25 eV. Within 1.5 eV of the Fermi level it is lowest (0.084) at +0.80 eV.", "The remaining notes are on the crystal's structure and ground state.", "The magnetic order is undecided, since the lowest states are too close to rank with confidence."]}, "run_times": {"this_property": ["Our DFT code, r²SCAN+rVV10 single point with density of states (6 atoms, 700 k-points, 4,332-point k-mesh for the density of states, spin-polarised): 1.9 min on 16 vCPUs (AMD EPYC)."]}}